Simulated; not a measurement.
{"material": "amorphous Si₅₁Al₃₀La₁₉ oxynitride with 39% N", "family": "silicate, aluminate and oxynitride glasses", "design": {"Al": 30, "Mg": 0, "Sr": 0, "La": 19, "Y": 0, "Sc": 0, "Ta": 0, "Ti": 0, "nitrogen": 39}, "nominal_atomic_percent": {"Si": 20.66, "Al": 12.15, "La": 7.7, "O": 36.29, "N": 23.2}, "method": "One small cell of this glass, which a learned potential quenched from the melt. r²SCAN in the DFT code relaxed the atoms without spin, in a cell whose volume the potential had set, and HSE06 was run on the result. A gap lies between a cell's highest filled and lowest empty levels at Γ, so tail and defect states count. The formation energy is from the elements' crystals and O₂ and N₂ molecules, with no correction. The quench is many orders of magnitude faster than any real melt's, and the glass has no hydrogen or pores, so a deposited film may be denser or lighter. This composition may crystallise, unmix or lose nitrogen when it is really melted.", "check_against_measurements": "None of these values has been checked against measurements.", "atoms_in_the_cell": {"Al": 10, "La": 6, "N": 18, "O": 29, "Si": 16}, "shows_crystalline_order": false, "formation_energy_ev_per_atom": -2.409, "r2scan_gap_ev": 3.157, "hse06_gap_ev": 4.325, "relaxation": {"converged": true, "steps": 7, "energy_change_ev": -0.12, "largest_force_left_ev_per_angstrom": 0.054}, "structure_from_the_learned_potential": {"cubic_cell_side_angstrom": 10.054, "positions_angstrom": {"Al": [[8.613, 5.43, 4.569], [7.84, 3.608, 1.986], [2.852, 9.125, 3.596], [10.045, 0.068, 8.613], [5.529, 0.704, 3.821], [7.979, 0.542, 6.21], [7.172, 0.904, 0.998], [7.447, 8.563, 8.641], [0.713, 4.989, 6.821], [5.375, 9.016, 1.078]], "La": [[0.339, 6.927, 9.887], [3.73, 3.022, 1.879], [5.996, 7.615, 5.743], [6.039, 3.278, 5.492], [4.755, 6.257, 9.512], [2.66, 2.608, 8.341]], "N": [[1.689, 9.866, 9.445], [4.142, 9.84, 7.742], [2.592, 7.284, 3.375], [8.102, 3.689, 3.846], [6.923, 6.827, 8.438], [4.223, 9.777, 4.753], [8.718, 1.492, 1.821], [1.33, 9.039, 4.661], [10.01, 1.365, 4.372], [9.25, 1.663, 9.173], [2.575, 7.398, 8.444], [7.366, 6.795, 3.704], [7.673, 4.005, 8.445], [8.381, 2.343, 6.398], [1.474, 2.137, 0.848], [6.438, 9.752, 9.748], [9.826, 6.757, 4.092], [1.624, 6.415, 5.971]], "O": [[4.227, 2.097, 6.385], [3.534, 5.511, 1.358], [4.926, 3.949, 9.164], [2.833, 4.388, 3.495], [2.083, 0.914, 6.32], [9.509, 5.883, 7.866], [4.004, 8.65, 0.084], [7.54, 5.522, 6.121], [4.216, 1.418, 9.852], [9.151, 8.692, 9.044], [7.197, 9.261, 7.025], [6.852, 0.853, 4.92], [6.7, 2.613, 0.648], [0.602, 9.826, 1.939], [0.412, 3.438, 7.76], [9.019, 7.342, 1.497], [9.762, 0.048, 6.761], [5.111, 2.39, 3.554], [6.614, 4.911, 1.764], [8.628, 9.225, 3.39], [4.944, 5.945, 3.61], [9.982, 4.246, 5.37], [6.183, 1.834, 8.207], [2.404, 4.867, 7.744], [9.288, 3.867, 0.95], [4.42, 6.321, 6.76], [6.017, 0.155, 2.208], [5.776, 7.394, 1.533], [3.041, 0.151, 2.125]], "Si": [[9.812, 2.34, 0.663], [2.827, 6.372, 7.115], [0.787, 0.288, 5.503], [6.35, 3.188, 9.169], [1.802, 0.462, 1.041], [8.769, 7.596, 3.072], [3.032, 8.952, 8.851], [6.232, 6.24, 2.597], [5.24, 0.624, 8.849], [3.735, 0.549, 6.183], [8.949, 2.85, 7.949], [9.523, 0.461, 2.923], [1.298, 7.296, 4.569], [3.351, 5.826, 2.985], [9.174, 2.851, 4.919], [7.87, 5.612, 7.777]]}}, "structure_relaxed_by_dft": {"cubic_cell_side_angstrom": 10.054, "positions_angstrom": {"Al": [[8.633, 5.426, 4.556], [7.825, 3.627, 1.975], [2.847, 9.123, 3.599], [0.006, 0.058, 8.617], [5.526, 0.697, 3.833], [7.985, 0.554, 6.207], [7.167, 0.913, 0.999], [7.465, 8.558, 8.635], [0.729, 4.985, 6.808], [5.375, 9.008, 1.067]], "La": [[0.308, 6.869, 9.921], [3.642, 3.024, 1.953], [6.016, 7.581, 5.776], [6.071, 3.283, 5.48], [4.729, 6.249, 9.525], [2.69, 2.614, 8.348]], "N": [[1.7, 9.898, 9.46], [4.137, 9.845, 7.762], [2.594, 7.283, 3.362], [8.107, 3.69, 3.835], [6.909, 6.835, 8.386], [4.224, 9.763, 4.758], [8.706, 1.497, 1.831], [1.334, 9.024, 4.683], [10.012, 1.357, 4.373], [9.25, 1.656, 9.162], [2.535, 7.421, 8.452], [7.358, 6.798, 3.694], [7.688, 4.002, 8.415], [8.414, 2.349, 6.385], [1.43, 2.145, 0.881], [6.444, 9.749, 9.747], [9.837, 6.744, 4.057], [1.646, 6.388, 5.948]], "O": [[4.247, 2.082, 6.391], [3.522, 5.483, 1.367], [4.957, 3.962, 9.098], [2.809, 4.408, 3.534], [2.093, 0.902, 6.334], [9.513, 5.887, 7.838], [3.984, 8.635, 0.114], [7.551, 5.501, 6.102], [4.246, 1.439, 9.851], [9.166, 8.688, 9.054], [7.226, 9.271, 7.025], [6.851, 0.862, 4.928], [6.708, 2.619, 0.622], [0.585, 9.811, 1.938], [0.419, 3.453, 7.765], [8.988, 7.343, 1.499], [9.775, 0.047, 6.765], [5.124, 2.382, 3.564], [6.621, 4.936, 1.73], [8.626, 9.22, 3.401], [4.939, 5.924, 3.592], [9.994, 4.25, 5.353], [6.203, 1.822, 8.186], [2.401, 4.903, 7.801], [9.268, 3.877, 0.918], [4.401, 6.366, 6.794], [6.012, 0.139, 2.212], [5.753, 7.384, 1.526], [3.024, 0.18, 2.133]], "Si": [[9.788, 2.35, 0.658], [2.806, 6.395, 7.128], [0.792, 0.28, 5.513], [6.366, 3.182, 9.138], [1.781, 0.475, 1.058], [8.762, 7.593, 3.078], [3.025, 8.957, 8.875], [6.224, 6.239, 2.595], [5.251, 0.633, 8.851], [3.749, 0.542, 6.187], [8.964, 2.848, 7.942], [9.517, 0.452, 2.927], [1.299, 7.281, 4.56], [3.349, 5.823, 2.989], [9.195, 2.861, 4.899], [7.879, 5.618, 7.754]]}}, "run_times": ["a learned potential's quench at 7 K/ps in LAMMPS, 4 melts to a run, 4 runs (400 atoms): 4,676 to 4,713 s each on 4 vCPUs (AMD EPYC).", "a learned potential's quench of 6 small cells in LAMMPS (79 atoms): 247 s on 4 vCPUs (AMD EPYC).", "r²SCAN relaxation, 6 runs (79 atoms): 23 to 71 s each on 16 vCPUs (AMD EPYC, Intel Xeon).", "r²SCAN single point, 6 runs (79 atoms): 6 to 14 s each on 16 vCPUs (AMD EPYC).", "HSE06 single point, 6 runs (79 atoms): 12 to 36 s each on 16 vCPUs (AMD EPYC, Intel Xeon)."]}